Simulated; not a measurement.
{"series": "Selective deposition: RuCpEt(CO)₂ [dicarbonyl(cyclopentadienyl)(ethyl)ruthenium] on a layer of aniline on each surface", "what_changes": "the surface", "about": "These values are gathered from the members' own records, and the series may have further members that aren't given here. A pair of members is compared in the methods that have both. The methods disagree on it if two put it in opposite orders, each by more than any stated margin, and it's otherwise too close to tell if one is within that margin. Signs are counted likewise. A percentage is null where the mean size is within the margin. Agreement between methods doesn't show that they're right.", "quantities": [{"quantity": "the whole precursor's adsorption energy on the full layer, in eV", "methods_and_checks": ["Plane-wave PAW DFT on slabs in the DFT code. Learned potentials proposed the structures, r²SCAN+rVV10 converged them, and any other method is a single point on those. Energies have no zero-point terms. Each member has the fastest of its searched reactions, by transition-state theory at 250 °C and 10 Pa, so the sort can change along the series. A product can fall back until its by-product leaves, or until a further step uses it up, which is assumed to take a second. An H atom that splits off an arriving molecule on a metal is assumed not to return. The layer is one packing in a small periodic cell, on an ideal slab, and a missing molecule repeats in every cell. A real layer has a range of gaps, and boundaries and dirt, and can spread aside to make room. A co-reactant can also change it, as by hydrolysing a silane's remaining ligands. So these numbers don't say whether a real film grows. No barrier in a layer has been checked against a measurement. Forty cases on layers were searched again, from another seed and with twice the effort. In r²SCAN+rVV10, 76 bound states moved by 0.06 eV on average (5% of the binding), and three were lower by 0.2 to 0.9 eV. 126 reactions' tops moved by 0.15 eV (13% of their mean distance from the gas's level): 12 were lower by 0.2 to 1.3 eV, and 14 higher by 0.2 to 1.0. So the fastest rate at 250 °C moved over a hundredfold on 17 of 75 faces. Both searches share their potentials and their rules for sites, and can miss the same path. These are calculated steps on ideal slabs, and no forecast of whether or where a film grows, even where the methods agree. A rule that we built on such steps called 22 of 50 published cases of selective deposition rightly (44%), where always saying “no selectivity” gets 25."], "members": [{"member": "bare Ru(0001)", "r²SCAN+rVV10": -1.94, "rev-vdW-DF2": -1.49, "optB88-vdW": -1.44}, {"member": "bare TiN(100)", "r²SCAN+rVV10": -0.5, "rev-vdW-DF2": -0.41, "optB88-vdW": -0.61}]}, {"quantity": "the energy of the fastest reaction's top on the full layer, from the reactants, in eV"}, {"quantity": "the whole precursor's adsorption energy on the layer with one molecule missing, in eV", "methods_and_checks": ["Plane-wave PAW DFT on slabs in the DFT code. Learned potentials proposed the structures, r²SCAN+rVV10 converged them, and any other method is a single point on those. Energies have no zero-point terms. Each member has the fastest of its searched reactions, by transition-state theory at 250 °C and 10 Pa, so the sort can change along the series. A product can fall back until its by-product leaves, or until a further step uses it up, which is assumed to take a second. An H atom that splits off an arriving molecule on a metal is assumed not to return. The layer is one packing in a small periodic cell, on an ideal slab, and a missing molecule repeats in every cell. A real layer has a range of gaps, and boundaries and dirt, and can spread aside to make room. A co-reactant can also change it, as by hydrolysing a silane's remaining ligands. So these numbers don't say whether a real film grows. No barrier in a layer has been checked against a measurement. Forty cases on layers were searched again, from another seed and with twice the effort. In r²SCAN+rVV10, 76 bound states moved by 0.06 eV on average (5% of the binding), and three were lower by 0.2 to 0.9 eV. 126 reactions' tops moved by 0.15 eV (13% of their mean distance from the gas's level): 12 were lower by 0.2 to 1.3 eV, and 14 higher by 0.2 to 1.0. So the fastest rate at 250 °C moved over a hundredfold on 17 of 75 faces. Both searches share their potentials and their rules for sites, and can miss the same path. These are calculated steps on ideal slabs, and no forecast of whether or where a film grows, even where the methods agree. A rule that we built on such steps called 22 of 50 published cases of selective deposition rightly (44%), where always saying “no selectivity” gets 25."], "members": [{"member": "bare Ru(0001)", "r²SCAN+rVV10": -3.2, "rev-vdW-DF2": -2.71, "optB88-vdW": -2.66}, {"member": "bare TiN(100)", "r²SCAN+rVV10": -0.88, "rev-vdW-DF2": -0.57, "optB88-vdW": -1.0}]}, {"quantity": "the energy of the fastest reaction's top on the layer with one molecule missing, from the reactants, in eV"}]}